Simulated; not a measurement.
{"formula": "CaBi4Ti4O15", "space_group": "Cmc2_1", "property": "elastic stiffness", "method": {"name": "r²SCAN, from the stresses under strains of about 1% with the atoms relaxed, at 0 K", "program": "dft", "known_error": "In our tests of r²SCAN on semiconductors and insulators without moments, the bulk modulus was typically 6% from the measured one (167 crystals), and the shear modulus 4%, mostly too high (57)."}, "notes": ["The constants are the independent ones, in Voigt's notation, with x along a and y in the plane of a and b.", "The first three moduli are a polycrystal's, as Hill's means of Reuss's and Voigt's bounds, and they give the sound speeds and the Debye temperature. The hydrostatic bulk modulus is a single crystal's, in the limit of zero pressure. The minimum conductivity is Cahill's estimate of what vibrations alone would carry in the same solid fully disordered, at high temperature, and isn't the crystal's.", "An elastically stable crystal can still have unstable vibrations.", "The values leave out spin–orbit coupling.", "The remaining notes are on the crystal's structure and ground state.", "With spin–orbit coupling a gap in r²SCAN is usually too narrow, so it needn't be nearer the real one than the gap without."], "caution": "The crystal's structure or ground state is in some doubt; see the notes after the results.", "values": {"bulk_modulus_GPa": 92.7, "shear_modulus_GPa": 58.8, "young_modulus_GPa": 146, "poisson_ratio": 0.24, "elastically_stable": true, "elastic_constants_GPa": {"C11": 134, "C12": 78.9, "C13": 52.3, "C22": 223, "C23": 25.9, "C33": 175, "C44": 43.8, "C55": 65.4, "C66": 75.0}, "density_g_per_cm3": 7.19, "hydrostatic_bulk_modulus_GPa": 91.5, "bulk_modulus_bounds_GPa": [91.5, 93.9], "shear_modulus_bounds_GPa": [55.9, 61.8], "universal_anisotropy_index": 0.55, "bulk_over_shear_modulus": 1.58, "young_moduli_along_x_y_z_GPa": [95.2, 176, 154], "linear_compressibilities_along_x_y_z_per_TPa": [4.45, 2.45, 4.03], "longitudinal_sound_speed_km_per_s": 4.88, "transverse_sound_speed_km_per_s": 2.86, "mean_sound_speed_km_per_s": 3.17, "debye_temperature_K": 406, "minimum_lattice_thermal_conductivity_W_per_m_K": 1.1}, "structure": {"cell": {"a": 40.844, "b": 5.415, "c": 5.464}, "sites": [["Ca", "4a", 0, 0.2398, -0.0003], ["Bi", "8b", 0.1012, 0.2452, 0.0219], ["Bi", "8b", 0.2188, 0.2723, 0.0447], ["Ti", "8b", 0.046, 0.2549, 0.4756], ["Ti", "8b", 0.1511, 0.2508, 0.4742], ["O", "4a", 0, 0.3292, 0.4262], ["O", "8b", 0.0385, 0.0395, 0.7285], ["O", "8b", 0.0528, 0.4534, 0.1484], ["O", "8b", 0.0934, 0.1864, 0.4277], ["O", "8b", 0.1369, 0.4862, 0.7195], ["O", "8b", 0.1467, 0.0318, 0.1765], ["O", "8b", 0.1936, 0.3063, 0.4648], ["O", "8b", 0.2501, 0.4895, 0.7676]], "relaxed_in": "r²SCAN", "starting_structure": "a guess, made by putting other elements into another crystal's structure, and relaxing or resizing it with learned potentials"}, "ground_state": {"method": "r²SCAN", "program": "dft", "energy_above_hull_meV_per_atom": 0, "magnetic_order": "none"}, "notes_on_the_results": {"notes": ["The remaining notes are on the crystal's structure and ground state.", "The ground state's band edges weren't searched for again with spin–orbit coupling, so its gap with that may be too wide.", "Without spin–orbit coupling, a wide gap in r²SCAN of an oxide of Bi is typically within about 10% of the measured edge of absorption."]}, "run_times": {"this_property": ["r²SCAN relaxation in a fixed cell for the elastic constants, 7 runs (48 atoms, 60 k-points): from 2.6 min (5 steps) to 7.6 min (11 steps) on 16 vCPUs (Intel Xeon), summing to 36 min."]}}